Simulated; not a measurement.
{"formula": "Au2B2SeS3", "space_group": "C2", "property": "orbital make-up of the electronic states", "method": {"name": "r²SCAN, with Löwdin's projections of the states", "program": "our DFT code", "known_error": "In our tests on 61 crystals, our DFT code and VASP agreed within 0.05 eV on a centre and 1 point on a share nine times in ten, but another choice of orbitals often changes a share by 10 to 60% of itself, and typically moves a centre by 0.1 eV, or by 0.3 for an early metal's d and 0.7 for a metal's p."}, "notes": ["Our DFT code projects the states on free atoms' orbitals, made orthogonal by Löwdin's method, and our own script averages over energy, so counts and shares are approximate.", "A shell's centre is the mean energy of the middle 80% of its filled states, over all its element's atoms, and its marks are the means around their 10% and 90% points. Its count includes its share of the bonds, so a formally empty shell has one too.", "Energies are from the valence-band top, and states are counted down to −12 eV, or −17 for B 2p, Se 4p and S 3p. A shell may have gaps between its marks, so its centre is a mean and needn't be a level. Weight in a distant band can pull a mark far out, and the centre too.", "The shares of the highest filled and the lowest empty state are means over any states that are degenerate with them. Those within 0.3 eV can differ, since a flatter band nearby can outweigh that state.", "These states are calculated without spin–orbit coupling, which would split Au 5d and Se 4p.", "The remaining notes are on the crystal's structure and ground state.", "The gap in r²SCAN is typically 20 to 30% too narrow, by our tests.", "With spin–orbit coupling a gap in r²SCAN is usually too narrow, so it needn't be nearer the real one than the gap without."], "caution": "Some of these results are doubtful; see the notes after them.", "structure": {"cell": {"a": 10.581, "b": 5.369, "c": 5.576, "beta": 122.32}, "sites": [["Au", "4c", 0.1214, 0, 0.8038], ["B", "4c", 0.1324, 0.5211, 0.3888], ["Se", "2a", 0, 0.7155, 0], ["S", "2b", 0, 0.3689, 0.5], ["S", "4c", 0.2295, 0.2528, 0.3184]], "relaxed_in": "r²SCAN", "starting_structure": "a guess, made by putting other elements into a known structure and scaling its cell"}, "values": {"filled_shells": {"Au 5d": {"electrons_per_atom": 9.7, "centre_eV": -3.4, "lower_mark_eV": -5.4, "upper_mark_eV": -1.2}, "B 2p": {"electrons_per_atom": 2.3, "centre_eV": null, "lower_mark_eV": null, "upper_mark_eV": -2.6}, "Se 4p": {"electrons_per_atom": 4.3, "centre_eV": -3.98, "lower_mark_eV": -7.5, "upper_mark_eV": -0.7}, "S 3p": {"electrons_per_atom": 4.4, "centre_eV": -4.55, "lower_mark_eV": -8.2, "upper_mark_eV": -0.9}}, "shares_within_0.3_eV_of_the_valence_band_top_percent": {"S 3p": 37, "Au 5d": 32, "Se 4p": 24, "B 2p": 2, "the rest": 6}, "shares_within_0.3_eV_of_the_conduction_band_bottom_percent": {"B 2p": 27, "S 3p": 8, "Au 5d": 4, "Se 4p": 2, "the rest": 59}, "shares_of_the_highest_filled_state_percent": {"S 3p": 37, "Au 5d": 30, "Se 4p": 27, "B 2p": 1, "the rest": 5}, "shares_of_the_lowest_empty_state_percent": {"B 2p": 25, "S 3p": 6, "Au 5d": 5, "the rest": 64}}, "ground_state": {"method": "r²SCAN", "program": "our DFT code", "energy_above_hull_meV_per_atom": 252, "magnetic_order": "none"}, "notes_on_the_results": {"notes": ["Part of B 2p lies far down, among the s bands, which pull its lower mark down to −14.5 eV, and can pull its centre too, which comes out at −7.43 eV, so neither is given as a value.", "The rest of the states lies in shells that aren't named, such as most elements' outer s, or in no orbital, as between the atoms. At the conduction-band bottom it is so large that the named shells are a poor description. Most metals' empty p shells aren't projected on, so their neighbours' counts and shares take in part of that weight.", "The remaining notes are on the crystal's structure and ground state.", "The crystal's relaxation moved far from the starting structure.", "Started from a learned potential's guess instead, DFT relaxes the crystal into another form, with space group C2 and 16.65 Å³ per atom, which is 5 meV per atom lower, and which the energy above the hull doesn't count."]}, "run_times": {"this_property": ["Our DFT code, r²SCAN single point with density of states (8 atoms, 6×6×6 k-mesh, 2,028-point k-mesh for the density of states): 55 s on 16 vCPUs (AMD EPYC)."]}}